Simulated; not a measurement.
{"formula": "Fr2NiCrS4", "space_group": "P-1", "property": "magnetic ground state among collinear orders", "method": {"name": "r²SCAN+rVV10", "program": "dft", "known_error": "On insulators without a U in our tests, it told rightly whether a magnet has a net moment or is an antiferromagnet in 124 of 135, missed measured ordered moments by 0.4 μB on average, and gave an order to 9 of 22 that really have none."}, "notes": ["The moments are spins alone, and a site's is that within a sphere whose radius is about 0.4 of its atom's shortest bond.", "A label such as Ni2 counts that element's sites, in the structure's order.", "The values with spin–orbit coupling rest on a further run, with no atom moved and the spins started along c. All the others leave it out.", "Nearly all the compounds of Fr from which the hull is built are copies of like elements' compounds, so a missing competing phase is likelier than usual.", "r²SCAN's large moments can open a gap in a chalcogenide or pnictide of Fe, Co or Ni that is really a metal, as FeSe is, though a real gap may also be over twice as wide."], "caution": "Some of these results are doubtful; see the notes after them.", "structure": {"cell": {"a": 7.424, "b": 10.804, "c": 12.691, "alpha": 99.77, "beta": 94.67, "gamma": 107.6}, "sites": [["Fr", "2i", 0.0245, 0.2748, 0.0982], ["Fr", "2i", 0.15, 0.9072, 0.6031], ["Fr", "2i", 0.3485, 0.6073, 0.3981], ["Fr", "2i", 0.4731, 0.2229, 0.8928], ["Ni", "2i", 0.1975, 0.4513, 0.7506], ["Ni", "2i", 0.3221, 0.0769, 0.2489], ["Cr", "2i", 0.0624, 0.813, 0.2511], ["Cr", "2i", 0.4379, 0.6874, 0.7514], ["S", "2i", 0.0306, 0.9557, 0.1542], ["S", "2i", 0.0471, 0.6216, 0.1548], ["S", "2i", 0.1649, 0.2479, 0.6515], ["S", "2i", 0.1646, 0.5929, 0.653], ["S", "2i", 0.3377, 0.2675, 0.3465], ["S", "2i", 0.3386, 0.923, 0.3479], ["S", "2i", 0.4506, 0.873, 0.8502], ["S", "2i", 0.4744, 0.5511, 0.8499]], "relaxed_in": "r²SCAN+rVV10", "starting_structure": "a guess, made by putting other elements into another crystal's structure, with its cell estimated from like compounds, by learned potentials and a fit to DFT's volumes"}, "values": {"magnetic_order": "antiferromagnetic", "kind_of_order_is_decided_in_this_method": true, "net_moment_μB_per_formula_unit": 0.0, "site_moments_μB": {"Ni2": [1.03, -1.03], "Ni1": [1.03, -1.03], "Cr1": [1.82, -1.82], "Cr2": [1.15, -1.15], "S5": [0.09, -0.09], "S3": [0.1, -0.1], "S6": [0.1, -0.1], "S4": [0.09, -0.09], "S2": [0.1, -0.1], "S7": [0.09, -0.09], "S1": [0.1, -0.1], "S8": [0.09, -0.09]}, "with_spin_orbit": {"sizes_of_spin_moments_μB": {"Ni": 1.02, "Cr": {"from": 1.14, "to": 1.82}}}, "without_it_on_the_same_k_points": {"sizes_of_spin_moments_μB": {"Ni": 1.03, "Cr": {"from": 1.15, "to": 1.82}}}, "list_of_orders": [{"order": "spins opposed in all of the Cr–Ni pairs at 2.78 Å, none at 6.88 Å and half of the Ni–Ni pairs at 7.22 Å", "energy_meV_per_magnetic_atom": -52}, {"order": "spins opposed in all of the Cr–Ni pairs at 2.78 Å, all at 6.88 Å and half of the Ni–Ni pairs at 7.22 Å", "energy_meV_per_magnetic_atom": -51}, {"order": "Cr opposed to Ni (spins opposed in all of the Cr–Ni pairs at 2.78 Å, all at 6.88 Å and none of the Ni–Ni pairs at 7.22 Å)", "energy_meV_per_magnetic_atom": -49}, {"order": "the ground state's order (spins opposed in all of the Cr–Ni pairs at 2.78 Å, all at 6.88 Å and all of the Ni–Ni pairs at 7.22 Å)", "energy_meV_per_magnetic_atom": -43}, {"order": "parallel spins", "energy_meV_per_magnetic_atom": 0}]}, "ground_state": {"method": "r²SCAN+rVV10", "program": "dft", "energy_above_hull_meV_per_atom": 36}, "notes_on_the_results": {"notes": ["By their coarse meshes of k-points, the list's energies can be several meV off.", "The crystal's relaxation began in space group Fddd with 16 atoms in the primitive cell, and didn't keep that symmetry.", "Spins are opposed in all of the Cr2–Ni1 pairs at 2.63 Å and in all of the Cr2–Ni2 pairs at 2.63 Å. The spins form (110) layers 1.3 Å apart, two up and two down.", "This is the lowest state found from 27 collinear starts. The list's distances and energies, per Ni or Cr atom, are from rougher runs with fewer k-points, on one structure from earlier in the search, far from the final one. With the two compared states relaxed and with the full k-points, this state lies 8.4 meV per Ni or Cr atom below the state that parallel spins led to. The order that is lowest in the list has no final run to set against this one, so the pattern of the opposed spins is in doubt. Some spins of a parallel start turned over by themselves, so there is no relaxed parallel state to compare with. The list leaves out further states, from −1.9 up.", "The ground state's band edges weren't searched for again with spin–orbit coupling, so its gap with that may be too wide."]}}